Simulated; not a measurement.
{"what": "One Ar atom of 50 eV hits bare Si(100), with buckled dimers (p(2×2)), at 55° from the normal, as an ion from a plasma would", "aimed_at": "point 2 of an evenly scattered sequence, travelling at 36° from the x axis", "series": "Other records change one of the energy, the projectile, the angle, the aim and the surface.", "method": "Born–Oppenheimer dynamics on r²SCAN forces from plane-wave PAW DFT in VASP, at a cutoff of 400 eV, with the PAW files Si_GW, H_GW and Ar_GW, the Γ point, Gaussian smearing of 0.08 eV and no dipole correction. Our script moved the atoms by velocity Verlet, with a varying time step. The slab was relaxed in r²SCAN, to forces of 0.04 eV/Å, and starts at rest, with no thermal or zero-point motion. The Ar arrives as a neutral atom with 50 eV far from the surface, and stands for an ion that has been neutralised on its way in. The atoms at the slab's back are on weak springs, with friction and a mass of at least 16 daltons, so that they take up the shock as a deep solid would. Atoms over 6.1 Å to the side of the first contact have a weaker friction, which takes up what would have spread sideways, unless the projectile has touched them or they're off their sites. Spin-polarised states are tried as atoms come loose. They're also tried every 70 steps while a bond is broken. If a trial's state is lower, and the atom or group that gains the moment is loose, that gets the difference back as motion, having been pulled back by too high a state. Otherwise the difference is lost. Whatever comes clear of the slab is taken out of the cell, and its energy is corrected for the rest of its way by calculating it and the slab apart. The run ends 60 fs after the last atom had 1 eV or was on its way out, or at a limit of time or steps. It goes on for up to 510 fs after the hardest collision while a halogen, or a projectile heavier than He, is driven in and most of the energy is potential, since it may then rebound. If a bond has changed, an atom other than H is over 2 Å from its place, or the slab has gained or lost an atom, it's then relaxed with its back held, which is a sudden quench.", "surface": "The slab was cut from the bulk crystal, with 7 atomic layers and an H-capped back. The lowest 2 layers and their H are held. The p(2×2) buckling stands in for the real face's closely related c(4×2). For this impact it was repeated sideways, to 2 times the area and thickened by 2.7 Å of its crystal. The cell is Si₁₄₄H₃₂, over 236 Å², and 11.9 Å thick. Here only 64 atoms count as its back, and the rest are free.", "known_errors": "This is one trajectory, and no yield or mean. The first collision changes smoothly with the aim and the energy, but what leaves and what damage stays can change wholly with a shift of a few tenths of an Å, as a real surface's vibrations would bring. The surface is undamaged, where one under a plasma is soon disordered. The electrons stay in their ground state, so an ion's neutralisation energy and any heating of the electrons are left out. Along the part of its path that lies no more than 1 Å outside the slab, Lindhard and Scharff's formula puts the projectile's loss to them at 1.6 eV (3% of its energy), which is only a rough guide for so slow an atom. The usual cells' sizes and frictions were tested with the learned potential NEP89 and a ZBL repulsion, on 780 impacts of Ar at 25 to 75 eV on 13 surfaces, against cells of about 800 to 1,500 atoms, which for the amorphous ones were wider but no deeper. The projectile's fate was the same in 97%, and the energy that it kept differed by a mean 0.4% of the impact's. Where either cell lost an atom off its top, both lost as many in about 70%. The counts of broken bonds differed by 28% of their mean. This sort of impact hasn't been checked against measurements.", "depths": "Depths count down from the host's top, which is the highest atom of its own elements in the slab at rest, outside any loose molecule, and are negative above that. Bonds are judged by distance.", "first_atoms_near_the_line_of_flight_in_r²SCAN": [{"atom": "Si", "depth_Å": 0.71, "off_the_line_by_Å": 1.52, "bonded_to": "3 Si", "its_shortest_bond_Å": 2.32}, {"atom": "Si", "depth_Å": 1.45, "off_the_line_by_Å": 1.34, "bonded_to": "4 Si", "its_shortest_bond_Å": 2.33}, {"atom": "Si", "depth_Å": 0.01, "off_the_line_by_Å": 1.4, "bonded_to": "3 Si", "its_shortest_bond_Å": 2.32}, {"atom": "Si", "depth_Å": 0.71, "off_the_line_by_Å": 1.77, "bonded_to": "3 Si", "its_shortest_bond_Å": 2.32}], "outcome_in_r²SCAN": "The Ar is reflected, and keeps 1.06 eV (2.1% of its energy). Knocked off the top: Si. Once relaxed, atoms of the slab that have moved by over 1 Å: 3 Si (the deepest began 0.7 Å beneath the host's top), of which 1 took a like atom's place. The furthest move is 5.43 Å. Bonds between its remaining atoms that are broken: 4 Si–Si. New ones: 6 Si–Si (2.31 to 2.72 Å).", "the_trajectory_in_r²SCAN": {"fs": 363, "steps": 208, "the_projectile's_greatest_depth_Å": 0.03, "its_closest_approaches_Å": {"Si": 1.42}, "falls_to_a_lower_electronic_state": ["0.17 eV at 65 fs", "0.04 eV at 95 fs, of which 0.03 went back into motion", "0.06 eV at 315 fs"], "what_came_clear": [{"what": "Si", "through": "the top", "clear_after_fs": 129, "from_depths_Å": [0.0], "kinetic_energy_far_away_eV": 19.02, "degrees_from_the_normal": 59, "cost_of_the_rest_of_its_way_when_taken_out_eV": 0.14}, {"what": "Ar", "through": "the top", "clear_after_fs": 303, "kinetic_energy_far_away_eV": 1.06, "degrees_from_the_normal": 32, "turned_by_degrees": 93, "cost_of_the_rest_of_its_way_when_taken_out_eV": 0.01}], "greatest_kinetic_energy_of_one_of_the_slab's_atoms_eV": {"Si": {"in_the_trajectory": 23.89, "from_a_head-on_collision_of_two_free_atoms": 48.48}}, "where_the_energy_is_at_the_end_eV": {"the_motion_of_all_that_left": 20.08, "the_motion_of_all_that_stayed": 6.01, "potential_energy": 14.43, "taken_up_by_friction": 9.28, "lost_in_changes_of_electronic_state": 0.24, "lost_by_the_total's_error": -0.04}, "some_steps": {"columns": ["fs", "the projectile's depth, Å", "its kinetic energy, eV", "its nearest atom, Å", "the slab's kinetic energy, eV", "the potential energy, eV"], "rows": [[0.8, -3.77, 49.99, "Si 3.82", 0.0, 0.01], [5.0, -3.4, 49.96, "Si 3.50", 0.0, 0.05], [9.2, -3.03, 49.92, "Si 3.28", 0.0, 0.1], [13.4, -2.66, 49.92, "Si 3.18", 0.0, 0.12], [17.6, -2.29, 49.95, "Si 3.22", 0.01, 0.12], [21.8, -1.92, 49.84, "Si 2.89", 0.01, 0.24], [26.0, -1.56, 49.33, "Si 2.38", 0.01, 0.77], [30.2, -1.2, 47.72, "Si 1.95", 0.05, 2.37], [48.4, -0.18, 31.41, "Si 1.61", 4.43, 14.34], [51.8, -0.09, 15.88, "Si 1.42", 12.19, 22.29], [98.7, -0.22, 1.09, "Si 2.74", 31.78, 15.62], [179.8, -1.39, 1.06, "Si 3.20", 6.53, 19.92], [290.8, -3.38, 1.07, "Si 3.99", 8.22, 14.54], [332.8, null, null, null, 7.15, 14.16]]}}, "the_hardest_collision": {"about": "The step with the greatest force on the projectile, before anything had left. Its potential energy counts from the slab at rest and the projectile far away, and is a single point in each method on r²SCAN's structures. ", "fs": 51.8, "depth_Å": -0.09, "nearest_atom": "Si", "distance_Å": 1.42, "r²SCAN_force_eV_per_Å": 59.8, "the_projectile's_kinetic_energy_eV": 15.88, "potential_energy_eV": {"r²SCAN": 22.29, "r²SCAN+rVV10": 22.12, "PBEsol": 21.01, "RPBE": 22.69}, "the_methods'_spread": "1.68 eV, which is 3% of the impact's energy", "potential_energy_in_tests_eV": {"r²SCAN with a cutoff of 600 eV": 22.27}}, "afterwards": {"about": "The slab was relaxed in r²SCAN to forces of 0.07 eV/Å, which can leave a few tenths of an eV of strain. The lasting energy is that of this slab, and of each atom or group that was taken out, relaxed and at rest, over the untouched slab's and the free projectile's. The other methods' are single points on r²SCAN's structures. One k-point couples the damage to its periodic images, so each method's value includes +0.59 eV, by which a shifted 2×2 mesh changes r²SCAN's on the same structures. Each atom's places are those of its periodic image that began nearest the first contact, which needn't be the one that was pushed.", "lasting_energy_eV (negative is downhill)": {"r²SCAN": 6.57, "r²SCAN+rVV10": 6.68, "PBEsol": 6.36, "RPBE": 5.86}, "methods_on_its_sign": "they agree", "starting_places_with_no_like_atom_within_1_Å": "3 Si", "the_furthest_moves_of_over_1_Å": ["Si from 5.25 1.91 -0.71 to 9.04 -1.95 -0.27", "Si from -1.76 8.91 -0.01 to -1.82 7.06 1.10", "Si from -2.66 -6.50 0.00 to -3.22 -6.62 -0.84"]}, "starting_structure": {"about": "36 atoms at and beneath the first contact, relaxed in r²SCAN. All places are in Cartesian Å, with x and y from the aim, and z from the host's top. The line of flight crosses x = y = 0 at z = 1.99.", "cell": [[10.872, 10.872, 0.0], [-10.872, 10.872, 0.0], [0.0, 0.0, 25.9]], "r²SCAN_gap_on_these_k-points_eV": 0.43, "atoms": ["Si 2.77 -1.06 0.00", "Si -2.66 4.38 0.00", "Si -1.76 -1.96 -0.01", "Si 3.68 3.47 -0.01", "Si -0.20 -3.52 -0.70", "Si 5.25 1.91 -0.71", "Si -5.63 1.91 -0.71", "Si 1.21 0.50 -0.71", "Si 4.44 -0.15 -1.43", "Si -1.00 5.29 -1.43", "Si -1.00 -5.59 -1.43", "Si 1.86 -2.72 -1.43", "Si -3.57 2.72 -1.44", "Si -0.84 -0.31 -1.45", "Si 2.03 2.56 -1.45", "Si -3.41 -2.88 -1.45", "Si 0.51 3.92 -2.67", "Si 3.23 -4.23 -2.67", "Si -2.21 1.21 -2.68", "Si -4.92 -1.51 -2.67", "Si 5.95 -1.51 -2.67", "Si 0.52 -1.52 -2.98", "Si 3.24 1.20 -2.98", "Si -2.20 -4.24 -2.98", "Si -0.82 2.54 -4.08", "Si -3.59 -0.13 -4.08", "Si 1.85 5.30 -4.08", "Si 4.61 -2.90 -4.08", "Si 1.90 -0.18 -4.31", "Si -0.86 -2.85 -4.31", "Si 4.57 2.58 -4.31", "Si 0.50 1.22 -5.55", "Si -2.26 -1.46 -5.55", "Si 3.29 -1.57 -5.55", "Si -2.15 3.87 -5.55", "Si -0.86 -0.14 -6.91"]}, "run_times": ["r²SCAN relaxation in VASP (176 atoms): 1,310 s on 32 vCPUs (Intel Xeon).", "single points of a free atom or molecule in VASP, in several spin states (r²SCAN), 3 runs (1 atoms): 32 to 36 s each on 16 vCPUs (AMD EPYC, Intel Xeon).", "a leg of a r²SCAN trajectory in VASP, 8 runs (177 atoms): 1,658 to 8,245 s each on 32 vCPUs (AMD EPYC, Intel Xeon).", "r²SCAN relaxation in VASP, after an impact (175 atoms): 7,203 s on 32 vCPUs (AMD EPYC).", "single points in VASP (r²SCAN, r²SCAN+rVV10, PBEsol, RPBE), 3 runs (175 to 177 atoms): 286 to 388 s each on 32 vCPUs (AMD EPYC, Intel Xeon).", "single points of a free atom or molecule in VASP, in several spin states (r²SCAN, r²SCAN+rVV10, PBEsol, RPBE), 2 runs (1 atoms): 54 to 66 s each on 16 vCPUs (AMD EPYC, Intel Xeon).", "single point in VASP (r²SCAN), 4 runs (175 to 177 atoms): 398 to 573 s each on 32 vCPUs (AMD EPYC, Intel Xeon).", "r²SCAN single point in VASP, with Bader's charges by critic2 (176 atoms): 283 s on 32 vCPUs (AMD EPYC)."]}